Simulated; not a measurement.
{"reaction": "SiHCl3 + Zn(C2H5)2 → SiCl3CH2CH3 + ZnH(C2H5)", "what": "Exchange of ligands in the gas: H on Si changes places with C2H5 on the Zn of Zn(C2H5)2.", "about": "One reaction of two uncharged molecules in the gas. The first is a precursor for atomic layer or chemical vapour deposition, a fragment of one or the product of its earlier exchanges, and the other a co-reactant, etchant, by-product or radical that it may meet. Such reactions run where doses overlap, and are only analogues of those on a surface. The reaction was listed by rule, so the same pair may react faster in another way, and its molecules may never have been made. Each is taken as a monomer, though some, such as BH3 and many of Al's, dimerise. Formulas show which atoms are joined, and no multiple bonds.", "method": {"program": "PySCF 2.15.1, in Gaussian basis sets with density fitting. Elements beyond Kr have scalar-relativistic core potentials, and lighter ones no relativity.", "search": "The learned potential OrbMol-v2 searched each molecule's shapes, conformers and spins. It sought the path from random guesses with the bonds half made, and by drawing the free molecules together, and followed each saddle down on both sides. Isomers of one complex are taken to interconvert freely.", "structures": "The lowest few forms of each molecule and the lowest path's saddles were relaxed in ωB97X-D3(BJ), in def2-TZVP with def2-SVP on C and H. So were that path's intermediates, and the reactants' complex and the deepest one where the potential binds them by over 34 kJ/mol, in one whole spin. That functional also gave the harmonic vibrations (by finite differences), the dipoles, the Mayer bond orders and the Hirshfeld charges, whose free atoms are spherical, spin-restricted Hartree–Fock ones.", "energies": "Single points on those structures in def2-TZVPD, with no counterpoise correction. ωB97M-V is the main method, and each molecule has the spin that is lowest in it. Open shells are unrestricted, and so is a singlet saddle, pair's complex or molecule with a partly filled d shell, where ωB97X-D3(BJ) finds that lower. Those states were tested for stability only in that functional, from which the others start. The d⁰ molecules of Cr, Ru and Os were tested too, unless a doubt says otherwise, but are taken as open shells only where all four functionals prefer that by 8 kJ/mol or more, since exact exchange favours it. Other singlet molecules are restricted and untested. r²SCAN has no exact exchange, and usually puts barriers too low. Spin–orbit coupling is left out, but for the levels of free O, OH and halogen atoms, which are from separate first-order PBE0 runs in our DFT code.", "CCSD(T)": "On restricted Hartree–Fock orbitals with a frozen core, in def2-TZVPP, plus MP2's change on going to def2-QZVPP. It isn't extrapolated to a complete basis. Transition metals' outer s and p shells, and the d shells of Ga to Br and In to I, are correlated in these valence bases with no counterpoise correction, which overbinds their saddles and complexes (by up to 26 kJ/mol, or 39%, in a few tests in MP2).", "thermal_terms": "Ideal gases at 1 bar, of rigid rotors with unscaled harmonic vibrations, each in one conformer. The entropy of modes under about 100 cm⁻¹ is damped by Grimme's formula. All the methods share these terms."}, "known_errors": ["Against measurements on small molecules, ωB97M-V missed three of our five marks. Its reaction enthalpies are off by 7 kJ/mol on average (8%) in 27 cases with no transition metal, which passed, and by 20 (24%) in 14 with one, which missed. Its 16 rates of abstraction are off threefold on average, which passed. Its 12 other rates are off twentyfold, and their changes between like cases by 106%, which missed. The worst are its only two of transition metals: Ti(NMe2)4 with NH3 is ten million times too slow, for no known reason, and Fe(CO)4 with H2, which changes spin, 20,000 times too fast. Its 20 activation energies are off by 7 kJ/mol (42%), which missed. In that order CCSD(T), which lacks that Ti case, is off by 6%, 16%, elevenfold, eightfold and 21%. Four more cases have no calculated rate. Nearly all the rates are of silanes and germanes, and none is of Mo, W, Ru, Rh or Ir, nor of an exchange between centres, a silylation, an addition to an oxo or a transfer of O.", "In 47 random cases with a rate, most of them small, a separate search from other random starts gave one over ten times higher in 1 (2%), by 300,000 times, and over ten times lower in 2.", "DFT refines only the potential's lowest saddle for a stage, unless that fails. "], "molecules": {"SiHCl3": {"spin": "singlet", "reacting_bonds": ["Si–H 1.47 Å, order 0.94"], "charges_e": ["Si +0.35"], "dipole_D": 0.83, "symmetry_number": 3}, "Zn(C2H5)2": {"spin": "singlet", "reacting_bonds": ["Zn–C 1.96 Å, order 0.97"], "charges_e": ["Zn +0.48"], "dipole_D": 0.13, "symmetry_number": 2}, "SiCl3CH2CH3": {"spin": "singlet", "reacting_bonds": ["Si–C 1.84 Å, order 1.13"], "charges_e": ["Si +0.36"], "dipole_D": 2.16, "symmetry_number": 1}, "ZnH(C2H5)": {"spin": "singlet", "reacting_bonds": ["Zn–H 1.54 Å, order 0.94"], "charges_e": ["Zn +0.41"], "dipole_D": 0.54, "symmetry_number": 1}}, "reaction_enthalpy_at_298_K_kJ_mol": {"ωB97M-V": -51.3, "PW6B95-D3(BJ)": -46.2, "PBE0-D3(BJ)": -49.0, "r²SCAN-D4": -47.5, "CCSD(T)": -37.1, "range": "14.2 kJ/mol, 31% of their mean size", "signs": "agree"}, "of_which_zero_point_kJ_mol": -2.1, "reaction_entropy_at_298_K_J_mol_K": -6.7, "ωB97M-V_reaction_free_energy_at_1_bar_kJ_mol": {"100 °C": -49.2, "200 °C": -49.1, "300 °C": -49.2, "400 °C": -49.4}, "paths": [{"whole_spin": "singlet", "tries": 280, "path": "The lowest found, which DFT didn't confirm whole, so it has no rate. A lower one may exist.", "another_search": "Those tries were in two searches, of which the other found no path.", "stages": [{"no_saddle_in_DFT": "The potential has one between the reactants' complex and the products' complex. DFT converged no saddle from it.", "electronic_energy_of_the_potentials_saddle_over_the_free_reactants_kJ_mol": {"ωB97M-V": 291.2, "PW6B95-D3(BJ)": 267.8, "PBE0-D3(BJ)": 260.1, "r²SCAN-D4": 242.8, "range": "48.4 kJ/mol, 18% of their mean size", "signs": "agree"}}]}], "run_times": ["search over shapes, conformers and spins, with the learned potential OrbMol-v2, 4 runs (5 to 15 atoms): 15 to 30 s each on 4 vCPUs (AMD EPYC).", "ωB97X-D3(BJ) relaxations and vibrations, and single points in four functionals, in PySCF, 3 runs (5 to 15 atoms): 83 to 343 s each on 8 vCPUs (AMD EPYC, Intel Xeon).", "ωB97X-D3(BJ) relaxations and vibrations, and single points in four functionals, in PySCF (9 atoms): 127 s on 4 vCPUs (AMD EPYC).", "search for a reaction's path, with the learned potential OrbMol-v2, 2 runs (20 atoms): 945 to 1,389 s each on 16 vCPUs (AMD EPYC).", "ωB97X-D3(BJ) saddle search and vibrations, and single points in four functionals, in PySCF (20 atoms): 3,953 s on 16 vCPUs (Intel Xeon).", "CCSD(T) in a triple-zeta basis, and MP2 in that and a quadruple-zeta one, in PySCF (5 atoms): 143 s on 4 vCPUs (AMD EPYC).", "CCSD(T) in a triple-zeta basis, and MP2 in that and a quadruple-zeta one, in PySCF, 2 runs (11 to 15 atoms): 678 to 1,568 s each on 16 vCPUs (AMD EPYC).", "CCSD(T) in a triple-zeta basis, and MP2 in that and a quadruple-zeta one, in PySCF (9 atoms): 245 s on 8 vCPUs (AMD EPYC)."]}